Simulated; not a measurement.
{"reaction": "SiCl3(CH2CH2CH3) + Si(OH)(CH3)(OSiH3)2 → Si(CH3)(OSiH3)2(OSiCl2(CH2CH2CH3)) + HCl", "site": "Si(OH)(CH3)(OSiH3)2 stands for a silanol beside a methyl. The surface is a low-k SiOCH.", "what": "Exchange. It breaks Si–Cl and H–O, and makes Si–O and H–Cl.", "about": "In area-selective deposition, unwanted growth often starts at a few sites or flaws of the surface that should stay bare. This is one first reaction at such a site, of a precursor, a fragment of one, an inhibitor, a co-reactant or a by-product. The second reactant is a small molecule that stands for one site of a surface, and its other groups only cap the bonds that would go on into the solid. It's free in the gas, so it lacks the solid's stiffness, crowding and neighbouring sites, and a cap that bends round and binds can set a value or a trend. Each molecule is taken as a monomer, though some dimerise, as many of Al's do. The entropies and rates are those of two free molecules, so they don't give a chance of sticking to a surface. The reaction was listed by rule, so the same pair may react faster in another way, and its molecules may never have been made. A complex may be held by a cap, and needn't be the lowest. Formulas show which atoms were joined at the start, and no multiple bonds.", "method": {"program": "PySCF 2.15.1, in Gaussian basis sets with density fitting. Elements beyond Kr have scalar-relativistic core potentials, and lighter ones no relativity.", "search": "The learned potential OrbMol-v2 searched each molecule's shapes, conformers and spins. It sought the path from random guesses with the bonds half made, and by drawing the free molecules together, and followed each saddle down on both sides. Isomers of one complex are taken to interconvert freely.", "structures": "The lowest few forms of each molecule and the lowest path's saddles were relaxed in ωB97X-D3(BJ), in def2-TZVP with def2-SVP on C and H. So were that path's intermediates, and the reactants' complex and the deepest one where the potential binds them by over 34 kJ/mol, in one whole spin. That functional also gave the harmonic vibrations (by finite differences), the dipoles, the Mayer bond orders and the Hirshfeld charges, whose free atoms are spherical, spin-restricted Hartree–Fock ones.", "energies": "Single points on those structures in def2-TZVPD, with no counterpoise correction. ωB97M-V is the main method, and each molecule has the spin that is lowest in it. Open shells are unrestricted, and so is a singlet saddle, pair's complex or molecule with a partly filled d shell, where ωB97X-D3(BJ) finds that lower. Those states were tested for stability only in that functional, from which the others start. The d⁰ molecules of Cr, Ru and Os were tested too, unless a doubt says otherwise, but are taken as open shells only where all four functionals prefer that by 8 kJ/mol or more, since exact exchange favours it. Other singlet molecules are restricted and untested. r²SCAN has no exact exchange, and usually puts barriers too low. Spin–orbit coupling is left out, but for the levels of free O, OH and halogen atoms, which are from separate first-order PBE0 runs in our DFT code.", "thermal_terms": "Ideal gases at 1 bar, of rigid rotors with unscaled harmonic vibrations, each in one conformer. The entropy of modes under about 100 cm⁻¹ is damped by Grimme's formula. All the methods share these terms.", "rates": "Transition-state theory from the free reactants over each saddle, with Eckart's tunnelling. That is in series with their meeting, as hard spheres 5 Å across, and with the products' parting, by detailed balance with such a meeting (or for a single product, with its falling apart at kT/h). They're forward rates, in the limit of high pressure, with any complex in a steady state. An error of 10 kJ/mol changes one eightfold at 300 °C. The shared entropies' error can be tenfold too, and isn't in the spread."}, "known_errors": ["Against measurements on small molecules, ωB97M-V missed three of our five marks. Its reaction enthalpies are off by 7 kJ/mol on average (8%) in 27 cases with no transition metal, which passed, and by 20 (24%) in 14 with one, which missed. Its 16 rates of abstraction are off threefold on average, which passed. Its 12 other rates are off twentyfold, and their changes between like cases by 106%, which missed. The worst are its only two of transition metals: Ti(NMe2)4 with NH3 is ten million times too slow, for no known reason, and Fe(CO)4 with H2, which changes spin, 20,000 times too fast. Its 20 activation energies are off by 7 kJ/mol (42%), which missed. In that order CCSD(T), which lacks that Ti case, is off by 6%, 16%, elevenfold, eightfold and 21%. Four more cases have no calculated rate. Nearly all the rates are of silanes and germanes, and none is of Mo, W, Ru, Rh or Ir, nor of an exchange between centres, a silylation, an addition to an oxo or a transfer of O.", "In 47 random cases with a rate, most of them small, a separate search from other random starts gave one over ten times higher in 1 (2%), by 300,000 times, and over ten times lower in 2.", "DFT refines only the potential's lowest saddle for a stage, unless that fails. ", "No site's model was checked against a measurement on a surface. So a small difference between two sites may be chance."], "molecules": {"SiCl3(CH2CH2CH3)": {"spin": "singlet", "reacting_bonds": ["Si–Cl 2.04 Å, order 1.20"], "charges_e": ["Si +0.36"], "dipole_D": 2.25, "symmetry_number": 1}, "Si(OH)(CH3)(OSiH3)2": {"spin": "singlet", "reacting_bonds": ["H–O 0.96 Å, order 0.93"], "dipole_D": 0.54, "symmetry_number": 1}, "Si(CH3)(OSiH3)2(OSiCl2(CH2CH2CH3))": {"spin": "singlet", "reacting_bonds": ["Si–O 1.62 Å, order 1.22"], "charges_e": ["Si +0.44"], "dipole_D": 2.05, "symmetry_number": 1}, "HCl": {"spin": "singlet", "reacting_bonds": ["H–Cl 1.28 Å, order 0.99"], "dipole_D": 1.26, "symmetry_number": 1}}, "reaction_enthalpy_at_298_K_kJ_mol": {"ωB97M-V": -47.6, "PW6B95-D3(BJ)": -51.1, "PBE0-D3(BJ)": -41.7, "r²SCAN-D4": -43.3, "range": "9.4 kJ/mol, 20% of their mean size", "signs": "agree"}, "of_which_zero_point_kJ_mol": -6.5, "reaction_entropy_at_298_K_J_mol_K": -64.9, "ωB97M-V_reaction_free_energy_at_1_bar_kJ_mol": {"100 °C": -22.9, "200 °C": -15.9, "300 °C": -8.8, "400 °C": -1.7}, "paths": [{"whole_spin": "singlet", "tries": 224, "path": "The lowest found. A lower one may exist.", "stages": [{"saddle_between": "the reactants' complex and the products' complex, by descents on the potential, whose saddle is like this one", "imaginary_mode_cm-1": "161i", "enthalpy_over_the_free_reactants_at_298_K_kJ_mol": {"ωB97M-V": 42.0, "PW6B95-D3(BJ)": 37.5, "PBE0-D3(BJ)": 40.4, "r²SCAN-D4": 43.3, "range": "5.8 kJ/mol, 14% of their mean size", "signs": "agree"}, "of_which_zero_point_kJ_mol": 3.8, "entropy_at_298_K_J_mol_K": -231.6, "parting": ["Si–Cl 2.53 Å, order 0.55", "H–O 1.05 Å, order 0.65"], "forming": ["Si–O 1.75 Å, order 0.87", "H–Cl 1.78 Å, order 0.33"], "charge_on_the_first_reactants_atoms_e": -0.14, "structure_Å": "C 0.00 0.00 0.00; H -0.27 0.38 -1.00; H -0.86 0.18 0.67; H 0.85 0.60 0.37; C 0.36 -1.48 -0.04; H 1.20 -1.64 -0.74; H -0.49 -2.06 -0.44; C 0.73 -2.04 1.34; H -0.12 -1.95 2.03; H 1.58 -1.48 1.76; Si 1.24 -3.82 1.24; Cl 1.50 -4.93 2.92; Cl 3.29 -3.57 0.69; Cl -1.22 -4.43 1.25; C 0.37 -5.99 -2.65; H -0.03 -6.87 -2.12; H 0.76 -6.33 -3.62; H -0.46 -5.29 -2.84; Si 1.71 -5.18 -1.69; O 0.93 -4.75 -0.21; H -0.09 -4.91 -0.05; O 2.21 -3.83 -2.39; Si 3.57 -2.92 -2.63; H 4.77 -3.64 -2.16; H 3.42 -1.62 -1.93; H 3.67 -2.67 -4.09; O 2.90 -6.19 -1.33; Si 4.07 -6.73 -0.30; H 5.26 -5.86 -0.38; H 3.53 -6.77 1.08; H 4.42 -8.10 -0.74"}]}], "rates": {"°C": [100, 200, 300, 400], "log10_rate_constant_cm3_per_molecule_and_s": {"ωB97M-V": [-24.4, -23.0, -22.0, -21.4], "PW6B95-D3(BJ)": [-23.8, -22.5, -21.6, -21.0], "PBE0-D3(BJ)": [-24.2, -22.8, -21.9, -21.2], "r²SCAN-D4": [-24.6, -23.1, -22.2, -21.5], "range": [0.8, 0.6, 0.6, 0.5]}, "ωB97M-V_log10_chance_per_collision": [-14.8, -13.4, -12.5, -11.9], "ωB97M-V_limited_at_300_°C_by": "a saddle", "ωB97M-V_tunnelling_factor_at_the_highest_saddle": [1.0, 1.0, 1.0, 1.0]}, "doubts": ["Some of these results are doubtful; see the notes after them."], "notes_on_the_results": {"doubts": ["On the potential the singlet saddle's descent towards the reactants stops in a strained form, about 32 kJ/mol over them. The way between the two wasn't sought, so the barrier may be higher."]}, "run_times": ["search over shapes, conformers and spins, with the learned potential OrbMol-v2, 3 runs (2 to 17 atoms): 10 to 109 s each on 4 vCPUs (AMD EPYC).", "ωB97X-D3(BJ) relaxations and vibrations, and single points in four functionals, in PySCF, 2 runs (14 to 17 atoms): 528 to 1,464 s each on 8 vCPUs (AMD EPYC).", "search over shapes, conformers and spins, with the learned potential OrbMol-v2 (29 atoms): 150 s on 16 vCPUs (AMD EPYC).", "ωB97X-D3(BJ) relaxations and vibrations, and single points in four functionals, in PySCF (29 atoms): 2,891 s on 32 vCPUs (AMD EPYC).", "ωB97X-D3(BJ) relaxations and vibrations, and single points in four functionals, in PySCF (2 atoms): 8 s on 4 vCPUs (AMD EPYC).", "search for a reaction's path, with the learned potential OrbMol-v2, 2 runs (31 atoms): 1,363 to 1,497 s each on 16 vCPUs (AMD EPYC).", "ωB97X-D3(BJ) saddle search and vibrations, and single points in four functionals, in PySCF (31 atoms): 4,186 s on 32 vCPUs (AMD EPYC)."]}